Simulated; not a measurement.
{"subject": "A substitution in water: the Ge–O bond of GeH(GeH₃)₂–OH, attacked in water by H₃O⁺ (hydrolysis), with 3 further water molecules", "context": "The cluster is a free molecule that stands for one site of germanium, with no lattice to hold it. The etchant is met in acid baths. Clusters and etchants are crossed systematically, so this needn't be a workable etch, and one step's rate isn't a film's etch rate.", "cluster_smiles": "[GeH3][GeH:1]([GeH3])[OH:2]", "etchant_smiles": "[OH3+:3]", "numbered_atoms": "1 is the centre, 2 leaves it, and 3 or an atom like it attacks. Protons on N, O, S and halogens are free to move, so the names are of the starting forms.", "total_charge": 1, "method": {"search": "A learned potential (OrbMol-v2), with a correction for the solvent that we fitted to DFT, searched at random for the complexes, intermediates and saddles, with protons passing directly or by way of the other molecules. It kept only paths on which the named etchant breaks the named bond, though a water may bind the centre too, and which leave the cluster's other bonds whole. So an attack by another of the molecules, on another bond or on a capping group may be faster. Most of that search ran on a quicker network that we taught to copy the potential, which then refined the lowest. All structures are closed shells, so no path by way of radicals, or of the solid's own electrons and holes, was searched.", "structures_and_vibrations": "B3LYP-D4 in PySCF, in a C-PCM continuum of water with SMD's radii (but at least 2 Å for metals), then converged the lowest candidates, followed each saddle downhill to both its ends by relaxations in short steps, and gave the vibrations, by differences of its forces. Its basis is def2-SVP on H to F, and def2-TZVP on heavier atoms without the main groups' f functions, with diffuse functions on N, chalcogens and halogens. Every structure, vibration and energy here is from DFT or beyond. ", "energies": "Final energies are single points by PySCF, in the def2-TZVPD basis with density fitting, in SMD's continuum of water at 25 °C, with SMD18's radii for Br and I and at least 2 Å for each metal. Elements past Kr have def2's scalar-relativistic core potentials, and there is no other relativity, no spin–orbit coupling and no counterpoise correction. The second continuum is C-PCM, with 1.2 times the van der Waals radii (1.32 Å for H, and at least 2.4 Å for metals) and no surface tensions. The values in a vacuum are on the same structures. There most ions with two or more negative charges don't bind their last electrons, which only the basis holds in.", "charges_and_bond_orders": "Charges, Wiberg's bond orders (both in intrinsic atomic orbitals) and frontier levels are ωB97M-V's in SMD. Atoms are numbered by their lines in that point's own structure, and angles are in degrees.", "free_energies": "A free energy adds to each method's energy the zero-point and thermal terms of a rigid rotor and harmonic oscillator, with Grimme's free-rotor entropy for soft modes, at 1 mol/L. Each state is the lowest arrangement that was found for it, with no symmetry number or entropy of conformers, so values are for one bond. Changes of conformer and of hydrogen bonds, the moves of protons away from an intermediate's centre or within the reactants' and products' complexes, and a metal's uptake of water are all taken to be fast.", "barriers_and_rates": "The barrier is the largest rise in free energy along the path, from the separate reactants, their complex, or any intermediate that is reached before that rise's top. B3LYP-D4, with estimated thermal terms, judges which minima off the path are so reached. But where such a minimum seemed deep enough to raise the barrier, and its way in lay within about 30 kJ/mol of that top, ωB97M-V at 25 °C settles it for all methods. Every method's barrier is along the path that is lowest by ωB97M-V, which needn't be its own lowest. Rates are Eyring's, with no tunnelling or recrossing. The continuum is that of pure water at 25 °C at every temperature, which is a rough stand-in for a hot or concentrated bath, and its own entropy is counted in the energy. Bringing molecules together costs a gas's entropy here, so a barrier from the separate reactants probably grows too fast with temperature, by roughly 15 kJ/mol in 100 K, and these rates give no reliable activation energy."}, "known_errors": "These calculations missed their check against measurements, in every method. On 31 measured rates of molecules in water, ωB97M-V's barriers are 13 kJ/mol (17%) off on average, which is over a hundredfold in rate. It orders 49 of 53 clearly different pairs of molecules' rates rightly, but its differences are about as far off as the measured ones are large. Against 19 etch rates of Si, Ge and their compounds, each taken as one site's barrier, it's 27 kJ/mol (30%) off, and orders only 16 of 21 clear pairs rightly, so it doesn't predict selectivities. Its 22 activation energies are 30 kJ/mol (51%) too low on average. No molecule tested an oxidation, fluoride's attack on Si, or any bond of Si or Ge but Si–O, and nothing tested HfO₂, ZrO₂, a low-k film or any III–V compound but AlN. Water's own path also runs in such a bath, so a barrier above water's doesn't mean that this etchant slows the step. In our own tests, three new searches in place of the one, with an earlier and less thorough way of following them up, moved 102 barriers by 4 kJ/mol (6%) on average, 13 of them by over 10, and by at most 26. Converging and vibrating the structures again in a triple-zeta basis on every atom moved 21 smaller cases' barriers by 1.2 kJ/mol (1.4%) on average, and by at most 4. The forces leave out the grid's response. Adding it, on a finer grid, moved 34 structures' free energies by 0.3 kJ/mol on average (0.4% of a typical barrier), and by at most 3.", "separate_reactants": {"about": "The zero of every level is the cluster alone at 1 mol/L, and the etchant together with its waters at 1 mol/L, each in the continuum.", "cluster": {"centre": "Ge2", "centre's_charge": 0.59, "centre's_neighbours": [{"atoms": "Ge2–O1", "group": "OH, which leaves", "length_ang": 1.845, "bond_order": 0.73, "charge": -0.89, "hydrogen_bonds_accepted": 0}, {"atoms": "Ge2–Ge3", "group": "GeH₃", "length_ang": 2.444, "bond_order": 0.96, "charge": 0.25, "angle_from_the_leaving_atom": 108}, {"atoms": "Ge2–Ge4", "group": "GeH₃", "length_ang": 2.443, "bond_order": 0.96, "charge": 0.25, "angle_from_the_leaving_atom": 108}, {"atoms": "Ge2–H6", "group": "H", "length_ang": 1.544, "bond_order": 0.95, "charge": -0.09, "angle_from_the_leaving_atom": 101}], "highest_filled_eV": -9.004, "lowest_empty_eV": 1.026}, "etchant_with_its_waters": {"molecules": "H₃O⁺ + 3 H₂O", "highest_filled_eV": -12.24, "imaginary_modes_counted_as_real_per_cm": ["30i"]}}, "mechanism": "associative: the centre takes a new group, and the bond breaks afterwards", "lowest_path_found": [{"point": "the reactants' complex", "molecules": "Ge₃H₉O⁺ + 4 H₂O", "free_energy_at_25_C_kJ_per_mol": {"ωB97M-V": 15.9, "PBE0-D3(BJ)": 11.9, "r²SCAN-D4": 16.6, "LC-ωPBE-D3(BJ)": 16.9, "ωB97M-V in C-PCM": 24.6}, "energy_without_thermal_terms_by_ωB97M-V_kJ_per_mol": -49.8, "centre": "Ge2", "centre's_charge": 0.54, "centre's_neighbours": [{"atoms": "Ge2–O4", "group": "OH₂, which leaves", "length_ang": 1.924, "bond_order": 0.59, "charge": -0.69, "hydrogen_bonds_accepted": 0}, {"atoms": "Ge2–Ge1", "group": "GeH₃", "length_ang": 2.44, "bond_order": 0.98, "charge": 0.31, "angle_from_the_leaving_atom": 102}, {"atoms": "Ge2–Ge3", "group": "GeH₃", "length_ang": 2.443, "bond_order": 0.97, "charge": 0.29, "angle_from_the_leaving_atom": 106}, {"atoms": "Ge2–H12", "group": "H", "length_ang": 1.54, "bond_order": 0.96, "charge": -0.06, "angle_from_the_leaving_atom": 99}], "imaginary_modes_counted_as_real_per_cm": ["9i"]}, {"point": "held point 1", "what": "No lower saddle was found for this part, in which Ge2–O8 forms. In its place this is the structure relaxed with Ge2–O8 held apart, from which DFT falls to the bonded side when it's let go.", "force_left_on_that_bond_eV_per_ang": 0.04, "free_energy_at_25_C_kJ_per_mol": {"ωB97M-V": 22.2, "PBE0-D3(BJ)": 23.0, "r²SCAN-D4": 26.4, "LC-ωPBE-D3(BJ)": 23.3, "ωB97M-V in C-PCM": 36.9}, "energy_without_thermal_terms_by_ωB97M-V_kJ_per_mol": -35.7, "centre": "Ge2", "centre's_charge": 0.52, "centre's_neighbours": [{"atoms": "Ge2–O4", "group": "OH₂, which leaves", "length_ang": 1.941, "bond_order": 0.57, "charge": -0.68, "hydrogen_bonds_accepted": 0}, {"atoms": "Ge2–Ge1", "group": "GeH₃", "length_ang": 2.439, "bond_order": 0.98, "charge": 0.31, "angle_from_the_leaving_atom": 101}, {"atoms": "Ge2–Ge3", "group": "GeH₃", "length_ang": 2.443, "bond_order": 0.97, "charge": 0.29, "angle_from_the_leaving_atom": 103}, {"atoms": "Ge2–O8", "group": "OH₂", "length_ang": 3.459, "bond_order": 0, "charge": -0.81, "hydrogen_bonds_accepted": 0, "angle_from_the_leaving_atom": 169}, {"atoms": "Ge2–H12", "group": "H", "length_ang": 1.538, "bond_order": 0.96, "charge": -0.06, "angle_from_the_leaving_atom": 99}], "other_imaginary_modes_counted_as_real_per_cm": ["14i"]}, {"point": "intermediate 1", "what": "an adduct", "molecules": "Ge₃H₁₁O₂⁺ + 3 H₂O", "free_energy_at_25_C_kJ_per_mol": {"ωB97M-V": 15.7, "PBE0-D3(BJ)": 20.8, "r²SCAN-D4": 22.2, "LC-ωPBE-D3(BJ)": 20.9, "ωB97M-V in C-PCM": 17.5}, "energy_without_thermal_terms_by_ωB97M-V_kJ_per_mol": -47.4, "centre": "Ge2", "centre's_charge": 0.51, "centre's_neighbours": [{"atoms": "Ge2–O4", "group": "OH₂, which leaves", "length_ang": 2.013, "bond_order": 0.48, "charge": -0.69, "hydrogen_bonds_accepted": 0}, {"atoms": "Ge2–Ge1", "group": "GeH₃", "length_ang": 2.442, "bond_order": 0.97, "charge": 0.29, "angle_from_the_leaving_atom": 99}, {"atoms": "Ge2–Ge3", "group": "GeH₃", "length_ang": 2.437, "bond_order": 0.98, "charge": 0.31, "angle_from_the_leaving_atom": 98}, {"atoms": "Ge2–O5", "group": "OH₂", "length_ang": 2.539, "bond_order": 0.16, "charge": -0.74, "hydrogen_bonds_accepted": 0, "angle_from_the_leaving_atom": 173}, {"atoms": "Ge2–H12", "group": "H", "length_ang": 1.535, "bond_order": 0.95, "charge": -0.06, "angle_from_the_leaving_atom": 94}]}, {"point": "held point 2", "what": "No lower saddle was found for this part, in which Ge2–O4 breaks. In its place this is the structure relaxed with Ge2–O4 held apart, from which DFT falls to the bonded side when it's let go.", "force_left_on_that_bond_eV_per_ang": 0.03, "free_energy_at_25_C_kJ_per_mol": {"ωB97M-V": 25.2, "PBE0-D3(BJ)": 26.2, "r²SCAN-D4": 31.0, "LC-ωPBE-D3(BJ)": 27.1, "ωB97M-V in C-PCM": 48.3}, "energy_without_thermal_terms_by_ωB97M-V_kJ_per_mol": -37.0, "centre": "Ge2", "centre's_charge": 0.52, "centre's_neighbours": [{"atoms": "Ge2–O4", "group": "OH₂, which leaves", "length_ang": 3.459, "bond_order": 0, "charge": -0.8, "hydrogen_bonds_accepted": 0}, {"atoms": "Ge2–Ge1", "group": "GeH₃", "length_ang": 2.444, "bond_order": 0.97, "charge": 0.29, "angle_from_the_leaving_atom": 82}, {"atoms": "Ge2–Ge3", "group": "GeH₃", "length_ang": 2.441, "bond_order": 0.98, "charge": 0.31, "angle_from_the_leaving_atom": 83}, {"atoms": "Ge2–O6", "group": "OH₂", "length_ang": 1.946, "bond_order": 0.56, "charge": -0.68, "hydrogen_bonds_accepted": 0, "angle_from_the_leaving_atom": 171}, {"atoms": "Ge2–H12", "group": "H", "length_ang": 1.538, "bond_order": 0.96, "charge": -0.06, "angle_from_the_leaving_atom": 73}], "other_imaginary_modes_counted_as_real_per_cm": ["8i"]}, {"point": "the products' complex", "molecules": "Ge₃H₉O⁺ + 4 H₂O", "free_energy_at_25_C_kJ_per_mol": {"ωB97M-V": 17.3, "PBE0-D3(BJ)": 13.4, "r²SCAN-D4": 18.1, "LC-ωPBE-D3(BJ)": 18.3, "ωB97M-V in C-PCM": 26.1}, "energy_without_thermal_terms_by_ωB97M-V_kJ_per_mol": -49.7, "centre": "Ge2", "centre's_charge": 0.54, "centre's_neighbours": [{"atoms": "Ge2–O4", "group": "OH₂, which leaves", "length_ang": 3.71, "bond_order": 0, "charge": -0.74, "hydrogen_bonds_accepted": 1}, {"atoms": "Ge2–Ge1", "group": "GeH₃", "length_ang": 2.439, "bond_order": 0.98, "charge": 0.31}, {"atoms": "Ge2–Ge3", "group": "GeH₃", "length_ang": 2.443, "bond_order": 0.97, "charge": 0.29}, {"atoms": "Ge2–O6", "group": "OH₂", "length_ang": 1.924, "bond_order": 0.59, "charge": -0.69, "hydrogen_bonds_accepted": 0}, {"atoms": "Ge2–H12", "group": "H", "length_ang": 1.54, "bond_order": 0.96, "charge": -0.06}]}], "barrier": {"at_25_C_kJ_per_mol": {"ωB97M-V": 25.2, "PBE0-D3(BJ)": 26.2, "r²SCAN-D4": 31.0, "LC-ωPBE-D3(BJ)": 27.1, "ωB97M-V in C-PCM": 48.3}, "range_over_the_methods_kJ_per_mol": 23.1, "that_range_as_percent_of_ωB97M-V's_barrier": 92, "by_ωB97M-V_it_runs": "from the separate reactants to held point 2", "its_parts_by_ωB97M-V_kJ_per_mol": {"energy_in_a_vacuum": -36.1, "the_continuum": -0.9, "zero_point_energy": 8.8, "thermal_enthalpy": -0.3, "minus_T_times_entropy": 53.8}, "the_same_rise_by_the_structures'_B3LYP-D4_kJ_per_mol": 25.7}, "rates": [{"celsius": 25, "barrier_by_ωB97M-V_kJ_per_mol": 25.2, "log10_of_the_rate_per_second_with_1_mol_per_L_of_etchant": {"ωB97M-V": 8.4, "PBE0-D3(BJ)": 8.2, "r²SCAN-D4": 7.4, "LC-ωPBE-D3(BJ)": 8.0, "ωB97M-V in C-PCM": 4.3}, "log10_of_the_dilute_rate_constant_from_the_separate_reactants_by_ωB97M-V_L_per_mol_s": 8.4}, {"celsius": 80, "barrier_by_ωB97M-V_kJ_per_mol": 35.1, "log10_of_the_rate_per_second_with_1_mol_per_L_of_etchant": {"ωB97M-V": 7.7, "PBE0-D3(BJ)": 7.5, "r²SCAN-D4": 6.8, "LC-ωPBE-D3(BJ)": 7.4, "ωB97M-V in C-PCM": 4.3}}, {"celsius": 160, "barrier_by_ωB97M-V_kJ_per_mol": 49.2, "log10_of_the_rate_per_second_with_1_mol_per_L_of_etchant": {"ωB97M-V": 7.0, "PBE0-D3(BJ)": 6.9, "r²SCAN-D4": 6.3, "LC-ωPBE-D3(BJ)": 6.8, "ωB97M-V in C-PCM": 4.2}}], "starts_in_the_search": 12801, "doubts": ["Some of these results are doubtful; see the notes after them."], "series": ["Ge–OH, with H or GeH₃ on the centre, in which what changes is the number of GeH₃ groups on the centre", "GeH(GeH₃)₂–OH with each etchant"], "structures_ang": {"the separate cluster": ["O 2.057 -0.289 0.924", "Ge 0.764 0.193 -0.300", "Ge -0.419 -1.825 -1.007", "Ge -0.672 1.883 0.724", "H 1.656 -0.690 1.712", "H 1.636 0.779 -1.431", "H -1.472 -1.474 -2.078", "H 0.562 -2.861 -1.594", "H -1.140 -2.458 0.201", "H -1.389 1.284 1.951", "H 0.155 3.101 1.184", "H -1.737 2.357 -0.285"], "the reactants' complex": ["Ge 0.639 2.687 -2.281", "Ge 0.293 0.283 -2.047", "Ge 1.951 -0.981 -0.774", "O -1.330 0.216 -1.016", "O -1.148 1.704 1.064", "O 0.416 0.089 2.630", "O -1.964 -2.124 -0.250", "O -0.726 -2.398 2.123", "H 0.788 3.298 -0.876", "H 1.927 2.920 -3.090", "H -0.560 3.325 -3.004", "H -0.194 -0.433 -3.320", "H 3.141 -1.290 -1.700", "H 2.441 -0.130 0.411", "H 1.336 -2.292 -0.257", "H -1.611 -0.731 -0.710", "H -1.287 0.814 -0.181", "H -0.635 2.487 0.807", "H -0.560 1.195 1.676", "H 0.485 0.313 3.572", "H 1.329 0.104 2.298", "H -2.916 -2.218 -0.092", "H -1.528 -2.259 0.636", "H -0.286 -1.540 2.328", "H -0.001 -3.039 2.054"], "held point 1": ["Ge 1.931 2.186 1.347", "Ge 1.072 -0.034 0.815", "Ge -1.284 -0.496 1.264", "O 1.165 -0.015 -1.124", "O 0.141 -2.116 -2.193", "O -2.214 -0.675 -2.432", "O -0.611 1.558 -2.123", "O 1.354 -0.554 4.222", "H 1.235 3.193 0.414", "H 3.453 2.233 1.128", "H 1.593 2.511 2.810", "H 2.026 -1.212 1.078", "H -1.721 -1.760 0.502", "H -2.120 0.707 0.795", "H -1.487 -0.706 2.776", "H 0.524 0.683 -1.515", "H 0.513 -2.354 -3.056", "H 0.854 -0.895 -1.549", "H -0.743 -1.720 -2.383", "H -2.768 -0.859 -1.656", "H -2.810 -0.753 -3.194", "H -1.302 0.865 -2.254", "H -0.971 2.156 -1.449", "H 1.755 -1.321 3.785", "H 0.414 -0.620 3.992"], "intermediate 1": ["Ge -1.785 0.267 0.799", "Ge 0.545 0.965 1.010", "Ge 2.154 -0.447 2.174", "O 1.155 0.595 -0.871", "O -0.124 1.716 3.341", "O -1.375 -1.363 -2.830", "O -0.633 1.306 -2.650", "O 0.973 -1.943 -1.466", "H -2.410 0.097 2.194", "H -2.582 1.317 0.001", "H -1.829 -1.078 0.051", "H 0.842 2.468 0.919", "H 3.055 0.426 3.066", "H 1.383 -1.447 3.053", "H 3.015 -1.211 1.152", "H 1.183 -0.396 -1.077", "H 0.641 2.054 3.833", "H 0.505 0.966 -1.553", "H -0.459 0.983 3.883", "H -2.127 -1.563 -2.247", "H -1.605 -1.757 -3.686", "H -1.349 1.806 -2.229", "H -1.000 0.401 -2.787", "H 1.664 -2.287 -2.054", "H 0.163 -1.875 -2.023"], "held point 2": ["Ge -1.834 -0.774 -0.182", "Ge -0.447 1.198 0.216", "Ge 0.355 1.648 2.476", "O -3.422 2.405 1.504", "O 0.720 -0.643 -2.866", "O 1.213 0.758 -0.699", "O 2.533 -1.036 0.541", "O 1.472 -2.820 -1.209", "H -1.089 -2.011 0.350", "H -3.173 -0.617 0.562", "H -2.095 -0.931 -1.692", "H -0.835 2.440 -0.605", "H -0.749 2.388 3.252", "H 0.675 0.314 3.170", "H 1.619 2.522 2.399", "H -2.773 2.458 2.224", "H -3.547 1.453 1.371", "H -0.225 -0.631 -3.096", "H 1.195 -0.455 -3.691", "H 1.046 0.308 -1.585", "H 1.799 0.093 -0.167", "H 3.495 -0.981 0.437", "H 2.239 -1.789 -0.038", "H 1.176 -2.145 -1.858", "H 0.651 -3.153 -0.814"], "the products' complex": ["Ge 0.952 -1.027 3.300", "Ge 1.717 -0.038 1.206", "Ge 0.777 2.121 0.556", "O -1.425 -1.786 0.287", "O -0.954 0.708 -3.077", "O 1.064 -1.300 -0.093", "O 1.361 -0.533 -2.498", "O -2.497 0.501 -0.772", "H 1.562 -2.429 3.476", "H 1.388 -0.113 4.458", "H -0.583 -1.125 3.264", "H 3.227 -0.166 0.936", "H 0.877 2.302 -0.968", "H -0.698 2.189 0.992", "H 1.567 3.235 1.268", "H -1.569 -1.783 1.247", "H -0.819 1.651 -3.259", "H 0.515 -0.073 -2.754", "H -1.522 0.682 -2.272", "H 0.070 -1.520 0.041", "H -1.885 -0.977 -0.048", "H 1.455 -1.275 -3.116", "H 1.193 -1.011 -1.078", "H -2.319 1.249 -0.176", "H -3.456 0.517 -0.919"]}, "notes_on_the_results": {"doubts": ["The highest point of the climb is held point 2, and no saddle, so the barrier is only a rough one."]}, "run_times": ["search by a learned potential (OrbMol-v2) plus a model of solvation (25 atoms): 736 s on 32 vCPUs (Intel Xeon).", "convergence of saddles, with the descents to their ends, by B3LYP-D4 in C-PCM water, in PySCF, 2 runs (25 atoms): 690 to 1,190 s each on 8 vCPUs (AMD EPYC).", "relaxation of the lowest candidates by B3LYP-D4 in C-PCM water, in PySCF, 3 runs (25 atoms): 588 to 1,066 s each on 8 vCPUs (AMD EPYC, Intel Xeon).", "vibrations by B3LYP-D4 in C-PCM water, in PySCF, 6 runs (12 to 25 atoms): 214 to 1,104 s each on 16 vCPUs (AMD EPYC, Intel Xeon).", "search by a learned potential (OrbMol-v2) plus a model of solvation, 2 runs (12 to 13 atoms): 18 to 310 s each on 16 vCPUs (AMD EPYC).", "relaxation of the lowest candidates by B3LYP-D4 in C-PCM water, in PySCF, 3 runs (3 to 13 atoms): 17 to 107 s each on 4 vCPUs (AMD EPYC).", "vibrations by B3LYP-D4 in C-PCM water, in PySCF, 2 runs (3 to 13 atoms): 7 to 149 s each on 4 vCPUs (AMD EPYC, Intel Xeon).", "search by a learned potential (OrbMol-v2) plus a model of solvation (3 atoms): 10 s on 4 vCPUs (AMD EPYC).", "def2-TZVPD single points in PySCF, in four functionals in SMD water, and in ωB97M-V also in C-PCM and a vacuum, 8 runs (3 to 25 atoms): 18 to 964 s each on 4 vCPUs (AMD EPYC)."]}